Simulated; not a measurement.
{"formula": "FrKN4", "space_group": "I4_1/amd", "property": "magnetic ground state among collinear orders", "method": {"name": "r²SCAN", "program": "dft", "known_error": "On metals with no moment on V to Ni or in an f shell in our tests, it told rightly whether a magnet has a net moment or is an antiferromagnet in 4 of 7, gave moments to 7 of 18 that have no magnetic order, and made weak magnets' moments several times too large."}, "notes": ["The moments are spins alone, and a site's is that within a sphere whose radius is about 0.4 of its atom's shortest bond.", "The values with spin–orbit coupling rest on a further run, with no atom moved and the spins started along c. All the others leave it out.", "The polarisation is averaged over about 0.1 eV.", "Nearly all the compounds of Fr from which the hull is built are copies of like elements' compounds, so a missing competing phase is likelier than usual.", "r²SCAN can give a metal moments that are too large, or that the real one lacks, and can choose the wrong order."], "caution": "Some of these results are doubtful; see the notes after them.", "values": {"magnetic_order": "ferromagnetic", "kind_of_order_is_decided_in_this_method": false, "net_moment_μB_per_formula_unit": 1.62, "magnetisation_T": 0.13, "site_moments_μB": {"N": 0.11}, "spin_polarisation_at_fermi_level_percent": 67, "with_spin_orbit": {"net_spin_moment_μB_per_formula_unit": 1.59}, "without_it_on_the_same_k_points": {"net_spin_moment_μB_per_formula_unit": 1.59}, "list_of_orders": [{"order": "parallel spins", "energy_meV_per_magnetic_atom": 0}, {"order": "no moments", "energy_meV_per_magnetic_atom": 29}]}, "structure": {"origin_choice": 2, "cell": {"a": 6.67, "c": 12.595}, "sites": [["Fr", "4a", 0, 0.75, 0.125], ["K", "4b", 0, 0.25, 0.375], ["N", "16h", 0, 0.1627, 0.6111]], "relaxed_in": "r²SCAN", "starting_structure": "a guess, made by putting other elements into another crystal's structure, with its cell estimated from like compounds, by learned potentials and a fit to DFT's volumes"}, "ground_state": {"method": "r²SCAN", "program": "dft", "energy_above_hull_meV_per_atom": 7}, "notes_on_the_results": {"notes": ["By their coarse meshes of k-points, the list's energies can be several meV off.", "The magnetic order is undecided, since a rougher run with opposed spins, which are slight within the atomic spheres, ended near or below parallel spins and wasn't followed up. The values are for the lowest of the other states.", "No state is clearly lower than this one, of those found from seven collinear starts. The list's distances and energies, per N, are from rougher runs with fewer k-points, on the structure relaxed from parallel spins. With the two compared states relaxed and with the full k-points, the best other state lies 28 meV per N higher. Most of the moment lies outside the spheres of the atoms that count as magnetic, so these energies aren't couplings between those atoms' spins. One rougher run, whose opposed spins are slight within the atomic spheres, ended 2.9 meV per N above parallel spins, and isn't counted among the other states. So parallel spins may lead by less or not at all."]}}